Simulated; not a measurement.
{"material": "amorphous As₂₈Si₁₆Se₅₆", "family": "chalcogenide glasses", "design": {"Ge": 0, "As": 28, "Sb": 0, "Si": 16, "Ga": 0, "chalcogens": {"Se": 100}}, "nominal_atomic_percent": {"As": 28, "Si": 16, "Se": 56.0}, "method": "One small cell of this glass, which a learned potential quenched from the melt. r²SCAN-D3 in the DFT code relaxed the atoms without spin, in a cell whose volume the potential had set, and HSE06 was run on the result. A gap lies between a cell's highest filled and lowest empty levels at Γ. The gap without tail states leaves about four orbitals per hundred atoms out of each band. The formation energy is from the elements' crystals, with no correction. The quench is many orders of magnitude faster than any real melt's, and the glass has no hydrogen or pores, so a deposited film may be denser or lighter. This composition may crystallise or unmix when it is really melted. In tests r²SCAN-D3 lowered the potential's resting cells by 20 to 75 meV/atom, so the potential's structures are approximate.", "check_against_measurements": "None of these values has been checked against measurements.", "atoms_in_the_cell": {"As": 22, "Se": 44, "Si": 12}, "shows_crystalline_order": false, "formation_energy_ev_per_atom": -0.204, "r2scan_gap_ev": 1.577, "r2scan_gap_without_tail_states_ev": 2.161, "hse06_gap_ev": 2.147, "hse06_gap_without_tail_states_ev": 2.705, "relaxation": {"converged": true, "steps": 17, "energy_change_ev": -0.892, "largest_force_left_ev_per_angstrom": 0.052}, "structure_from_the_learned_potential": {"cubic_cell_side_angstrom": 13.542, "positions_angstrom": {"As": [[1.824, 2.045, 9.291], [1.789, 12.289, 3.734], [1.261, 9.786, 3.659], [12.411, 4.24, 9.851], [13.509, 6.798, 7.319], [0.328, 6.262, 9.726], [9.946, 13.232, 6.737], [1.753, 13.146, 9.66], [0.939, 3.816, 3.721], [4.687, 8.865, 12.757], [0.181, 5.973, 0.733], [0.767, 10.33, 0.097], [1.909, 10.121, 11.376], [8.272, 10.927, 2.714], [13.198, 0.881, 9.616], [1.64, 12.69, 0.47], [10.73, 5.644, 11.052], [1.954, 5.375, 6.749], [7.558, 3.913, 2.321], [4.023, 4.262, 10.784], [2.168, 5.944, 4.3], [12.512, 6.766, 2.727]], "Se": [[0.701, 9.124, 7.497], [5.418, 0.112, 8.325], [8.862, 9.839, 9.49], [4.349, 5.292, 12.94], [3.341, 9.12, 4.73], [6.202, 9.799, 2.224], [1.786, 12.744, 7.276], [8.06, 4.866, 0.132], [10.566, 13.281, 4.394], [4.276, 10.112, 8.199], [3.468, 12.436, 2.021], [7.247, 11.613, 12.566], [3.658, 6.764, 7.662], [8.118, 11.676, 6.5], [0.952, 3.765, 1.309], [6.38, 8.177, 11.137], [10.273, 7.738, 6.618], [10.604, 12.704, 0.569], [2.193, 9.078, 1.554], [12.898, 1.034, 12.016], [11.499, 11.543, 7.542], [6.57, 8.103, 5.583], [8.41, 4.826, 6.044], [12.095, 10.956, 11.136], [0.047, 13.048, 2.247], [2.227, 2.808, 11.52], [11.638, 4.181, 7.572], [11.332, 5.944, 0.82], [9.505, 2.503, 2.471], [5.901, 2.422, 1.347], [8.823, 5.8, 9.561], [5.985, 2.84, 11.067], [12.052, 7.609, 10.538], [4.813, 12.404, 5.145], [7.371, 1.711, 5.478], [9.535, 9.012, 13.197], [5.127, 6.468, 2.37], [12.363, 4.862, 4.195], [2.764, 7.905, 11.64], [4.025, 11.064, 11.989], [7.232, 13.087, 2.493], [4.392, 5.047, 4.127], [9.718, 13.463, 10.376], [8.845, 7.178, 3.068]], "Si": [[6.534, 13.294, 6.347], [8.538, 6.988, 5.329], [10.479, 11.453, 9.588], [6.098, 3.841, 13.114], [8.022, 9.686, 11.611], [6.668, 7.864, 3.322], [3.996, 12.189, 7.27], [9.886, 5.678, 7.562], [2.878, 8.794, 6.95], [11.301, 12.944, 11.942], [8.969, 11.082, 0.42], [8.646, 0.826, 3.762]]}}, "structure_relaxed_by_dft": {"cubic_cell_side_angstrom": 13.542, "positions_angstrom": {"As": [[1.955, 1.998, 9.29], [1.433, 11.758, 3.761], [1.137, 9.25, 3.75], [12.352, 4.535, 9.999], [0.13, 6.726, 7.16], [0.323, 6.501, 9.615], [9.714, 13.354, 6.792], [1.595, 13.126, 9.623], [1.597, 3.395, 4.121], [4.581, 8.834, 12.848], [0.955, 5.054, 0.797], [0.358, 9.688, 0.185], [1.607, 9.75, 11.54], [8.395, 11.133, 2.633], [13.199, 1.101, 9.477], [1.006, 12.095, 0.481], [10.786, 6.203, 11.088], [2.239, 5.467, 6.868], [7.622, 4.155, 2.405], [4.254, 4.118, 10.76], [2.414, 5.739, 4.383], [12.707, 5.682, 2.344]], "Se": [[0.74, 9.074, 7.326], [5.164, 0.38, 8.154], [8.776, 9.946, 9.456], [4.472, 5.248, 12.872], [3.368, 9.104, 4.685], [6.369, 9.94, 2.048], [1.551, 12.86, 7.203], [8.166, 4.975, 0.181], [10.537, 13.473, 4.519], [4.243, 10.422, 8.14], [2.929, 11.983, 1.904], [7.149, 11.817, 12.47], [3.838, 6.969, 7.766], [7.863, 11.851, 6.446], [1.946, 3.1, 1.801], [6.236, 8.382, 11.099], [10.332, 7.801, 6.728], [10.387, 13.169, 0.359], [1.967, 8.567, 1.567], [12.799, 1.329, 11.855], [11.269, 11.629, 7.449], [6.69, 8.494, 5.557], [8.159, 5.111, 6.245], [12.022, 11.279, 11.063], [13.112, 12.45, 2.414], [2.38, 2.806, 11.506], [11.394, 4.193, 7.83], [12.221, 4.388, 0.372], [9.584, 2.757, 2.699], [5.92, 2.655, 1.533], [8.813, 5.974, 9.763], [6.213, 2.733, 11.23], [12.036, 8.014, 10.052], [4.607, 12.597, 4.968], [7.326, 1.868, 5.517], [9.517, 9.299, 13.095], [5.231, 6.647, 2.447], [12.844, 4.063, 4.128], [2.811, 7.668, 11.679], [3.62, 10.965, 12.142], [7.263, 13.262, 2.558], [4.759, 5.255, 4.282], [9.581, 0.099, 10.177], [8.946, 7.324, 3.178]], "Si": [[6.309, 13.476, 6.204], [8.571, 7.203, 5.434], [10.356, 11.576, 9.54], [6.263, 3.855, 13.192], [7.892, 9.85, 11.566], [6.785, 8.123, 3.322], [3.783, 12.416, 7.098], [9.769, 5.789, 7.709], [2.986, 8.919, 6.941], [11.188, 13.268, 11.772], [8.921, 11.377, 0.31], [8.661, 1.03, 3.821]]}}, "run_times": ["a learned potential's quench at 0.5 K/ps in LAMMPS, 4 melts to a run, 4 runs (400 atoms): 5,694 to 7,908 s each on 4 vCPUs (AMD EPYC).", "a learned potential's quench of 6 small cells in LAMMPS (80 atoms): 277 s on 4 vCPUs (AMD EPYC).", "r²SCAN-D3 relaxation, 6 runs (78 to 80 atoms): 200 to 448 s each on 16 vCPUs (AMD EPYC).", "r²SCAN-D3 single point, 6 runs (78 to 80 atoms): 15 to 22 s each on 16 vCPUs (AMD EPYC, Intel Xeon).", "HSE06 single point, 6 runs (78 to 80 atoms): 26 to 45 s each on 16 vCPUs (AMD EPYC)."]}